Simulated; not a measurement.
{"title": "Ordered monolayers of R–SH (R = octyl) on bare RuAl(110)", "method": "Plane-wave PAW DFT in VASP 6.6.1, at 0 K with no vibrations. rev-vdW-DF2 relaxed the structures, and r²SCAN+rVV10, optB88-vdW and BEEF-vdW are single points on those. The three vdW-DFs use VASP's recommended PAW datasets at 500 eV, and r²SCAN+rVV10 harder ones at 600 eV. The single points have real-space projectors, a dipole correction and on a metal a finer mesh of k-points than the relaxations. Smearing is Gaussian, of 0.15 eV on a metal and otherwise 0.03, and energies are extrapolated to none. At each density, rigid molecules with extended chains were packed from random starts, the learned potential PET-MAD-S with D3 relaxed and varied the best of those, and DFT relaxed the lowest few. The free molecule is the lowest of up to four conformers, with its chain extended. Where a layer seemed to lie too high it had a further start, which was built from a like layer with another tail or on a like face, or came from a longer search on the potential.", "known_errors": "This kind of calculation missed our marks against measured monolayers, each of which was compared at its measured density, or else at the one with the lowest energy per molecule. For 33 layers the change of work function was off by 0.5 to 0.6 eV (69 to 87%, by the functional), mostly too negative, which is about as poor as guessing one value. Only 8 of those were measured from a clean face, and there rev-vdW-DF2 was off by 0.4 eV (56%). The tilts of 22 were off by 23° (109%), mostly too large. The thicknesses of 13 were off by 18%, and the densities of 18 by 19%, both mostly too small. The energies are unchecked. A second, harder search of 55 random layers found a packing over 0.1 eV lower for 3 of them, by up to 0.3 eV (16%). It moved their changes of work function, which depend strongly on the packing, by about 0.14 eV (12%) on average, and by up to 1.6 eV. Finer k-points moved 16 layers' energies by at most 0.02 eV (0.3% on average). The layer is a perfect crystal with at most three molecules in its cell, on a flat face. So small a cell can space the heads unevenly, which overstates a layer's crowding. A real layer has disordered chains, domains and pinholes, and may rebuild the face, as thiolates do on Cu, Ag and Au by binding adatoms. The search started from the stated form of the head, with acidic protons free to move, so another form may be lower. No barrier to forming the layer, or to its falling apart, was calculated. The energies leave out the entropy that a gas loses on binding, and any solvent, so they don't by themselves say which density forms. ", "face": {"name": "bare RuAl(110)", "made": "The slab was cut from the bulk crystal, with 4 atomic layers. The lowest 2 are held at the bulk's places. It keeps the lattice constants of r²SCAN+rVV10, and was relaxed again in each layer's own cell.", "caveat": "In r²SCAN+rVV10 this slab is slightly lower with weak magnetic moments, which may be an artefact of the functional."}, "molecule": {"formula": "C₈H₁₈S", "smiles": "SCCCCCCCC", "R": "octyl"}, "equation": "R–SH → RS* + ½ H₂", "notation": "* marks what is on the face, and a negative energy is downhill from the clean face and the gas. A tilt is from the face's normal, and the thickness runs from the clean face's highest atom to each molecule's highest, both other than H, and is averaged over the cell's molecules. The change of work function is that of the vacuum level over the face, against that under the slab.", "layers": [{"molecules_per_nm²": 5.32, "area_per_molecule_Å²": 18.8, "molecules_in_the_cell": 2, "k_points": "6×8", "energy_of_the_equation_per_molecule_eV": {"rev-vdW-DF2": -2.57, "r²SCAN+rVV10": -2.65, "optB88-vdW": -2.77, "BEEF-vdW": -2.08}, "energy_per_area_in_rev-vdW-DF2_eV_per_nm²": -13.7, "change_of_work_function_eV": {"rev-vdW-DF2": -1.42, "r²SCAN+rVV10": -1.43, "optB88-vdW": -1.37, "BEEF-vdW": -1.28}, "work_function_of_the_clean_slab_eV": {"rev-vdW-DF2": 4.95, "r²SCAN+rVV10": 4.81, "optB88-vdW": 4.91, "BEEF-vdW": 4.91}, "tilt_of_each_tail_degrees": [19, 19], "thickness_Å": 11.7, "gauche_bonds_within_the_cell's_tails": 0, "each_molecule's_bonds_to_the_face_Å": ["S–Ru 2.30, S–Ru 2.40", "S–Ru 2.31, S–Ru 2.39"], "packings_relaxed_with_the_potential": 80, "DFT's_other_packings_above_it_eV_per_molecule": [0.13, 0.16]}, {"molecules_per_nm²": 3.99, "area_per_molecule_Å²": 25.1, "molecules_in_the_cell": 1, "k_points": "9×9", "energy_of_the_equation_per_molecule_eV": {"rev-vdW-DF2": -2.78, "r²SCAN+rVV10": -2.89, "optB88-vdW": -2.94, "BEEF-vdW": -2.29}, "energy_per_area_in_rev-vdW-DF2_eV_per_nm²": -11.1, "change_of_work_function_eV": {"rev-vdW-DF2": -1.25, "r²SCAN+rVV10": -1.26, "optB88-vdW": -1.2, "BEEF-vdW": -1.11}, "work_function_of_the_clean_slab_eV": {"rev-vdW-DF2": 4.96, "r²SCAN+rVV10": 4.81, "optB88-vdW": 4.92, "BEEF-vdW": 4.91}, "tilt_of_each_tail_degrees": [44], "thickness_Å": 9.3, "gauche_bonds_within_the_cell's_tails": 0, "each_molecule's_bonds_to_the_face_Å": ["S–Ru 2.33, S–Ru 2.34"], "packings_relaxed_with_the_potential": 62}, {"molecules_per_nm²": 3.19, "area_per_molecule_Å²": 31.3, "molecules_in_the_cell": 2, "k_points": "4×8", "energy_of_the_equation_per_molecule_eV": {"rev-vdW-DF2": -2.76, "r²SCAN+rVV10": -2.88, "optB88-vdW": -2.91, "BEEF-vdW": -2.25}, "energy_per_area_in_rev-vdW-DF2_eV_per_nm²": -8.8, "change_of_work_function_eV": {"rev-vdW-DF2": -1.04, "r²SCAN+rVV10": -1.07, "optB88-vdW": -1.0, "BEEF-vdW": -0.94}, "work_function_of_the_clean_slab_eV": {"rev-vdW-DF2": 4.96, "r²SCAN+rVV10": 4.82, "optB88-vdW": 4.92, "BEEF-vdW": 4.91}, "tilt_of_each_tail_degrees": [52, 61], "thickness_Å": 7.9, "gauche_bonds_within_the_cell's_tails": 0, "each_molecule's_bonds_to_the_face_Å": ["S–Ru 2.33, S–Ru 2.34", "S–Ru 2.33, S–Ru 2.34"], "packings_relaxed_with_the_potential": 80, "DFT's_other_packings_above_it_eV_per_molecule": [0.03, 0.1]}], "between_the_densities": {"molecules_per_nm²_with_the_lowest_energy_per_molecule": {"rev-vdW-DF2": 3.99, "r²SCAN+rVV10": 3.99, "optB88-vdW": 3.99, "BEEF-vdW": 3.99}, "one_density_is_within_0.05_eV_of_the_lowest_in_every_method": true, "energy_of_each_added_molecule_eV": {"from 3.19 to 3.99 per nm²": {"rev-vdW-DF2": -2.8, "r²SCAN+rVV10": -3.0, "optB88-vdW": -3.1, "BEEF-vdW": -2.5}, "from 3.99 to 5.32 per nm²": {"rev-vdW-DF2": -1.9, "r²SCAN+rVV10": -1.9, "optB88-vdW": -2.2, "BEEF-vdW": -1.4}}, "note": "An added molecule's energy is a small difference between two layers, which magnifies their errors several times."}, "structure_of_one_layer": {"molecules_per_nm²": 5.32, "cell_Å": [[-5.954, 4.21, 0.0], [-2.977, -4.21, 0.0], [0.0, 0.0, 36.0]], "atoms_Å": ["Ru -2.98 2.10 1.00 held", "Al -1.49 0.00 1.00 held", "Ru -2.98 0.00 3.10 held", "Al -4.47 -2.10 3.10 held", "Ru -2.97 2.10 5.22", "Al -4.45 0.01 5.25", "Ru -5.91 0.03 7.39", "Al -4.45 2.19 7.29", "Ru -2.98 -2.10 1.00 held", "Al -7.44 0.00 1.00 held", "Ru 0.00 0.00 3.10 held", "Al -1.49 -2.10 3.10 held", "Ru -2.98 -2.10 5.21", "Al -1.50 -0.01 5.24", "Ru -2.97 0.08 7.71", "Al -4.45 -2.08 7.24", "Ru -5.95 2.10 1.00 held", "Al -4.47 0.00 1.00 held", "Ru -5.95 0.00 3.10 held", "Al -4.47 2.10 3.10 held", "Ru -5.96 2.10 5.21", "Al -7.44 -0.01 5.18", "Ru -3.03 -4.22 7.36", "Al -1.52 -2.17 7.29", "S -1.22 -0.20 9.34", "C -0.62 1.03 10.59", "C -1.57 1.19 11.76", "C -0.92 1.77 13.01", "C -1.94 1.99 14.12", "C -1.38 2.48 15.45", "C -2.45 2.62 16.53", "C -1.93 3.06 17.89", "C -3.03 3.13 18.95", "H -0.40 1.99 10.09", "H 0.34 0.58 10.90", "H -2.02 0.21 12.01", "H -2.40 1.85 11.45", "H -0.42 2.73 12.77", "H -0.12 1.09 13.36", "H -2.47 1.03 14.30", "H -2.72 2.69 13.77", "H -0.59 1.78 15.80", "H -0.87 3.46 15.30", "H -3.23 3.34 16.18", "H -2.97 1.65 16.64", "H -1.44 4.05 17.79", "H -1.14 2.36 18.22", "H -3.50 2.14 19.09", "H -2.64 3.46 19.92", "H -3.82 3.84 18.65", "S -4.71 0.01 9.35", "C -4.94 1.48 10.46", "C -5.28 1.00 11.87", "C -5.67 2.15 12.81", "C -5.90 1.67 14.24", "C -6.30 2.79 15.21", "C -6.50 2.31 16.64", "C -6.90 3.42 17.61", "C -7.09 2.93 19.05", "H -5.77 2.08 10.04", "H -4.03 2.09 10.42", "H -4.42 0.45 12.29", "H -6.11 0.28 11.81", "H -6.58 2.63 12.42", "H -4.87 2.92 12.80", "H -4.98 1.19 14.62", "H -6.68 0.89 14.25", "H -5.52 3.58 15.19", "H -7.23 3.27 14.85", "H -7.26 1.51 16.66", "H -5.56 1.83 17.00", "H -7.84 3.88 17.25", "H -6.14 4.22 17.58", "H -6.15 2.51 19.44", "H -7.40 3.75 19.71", "H -7.85 2.14 19.10"]}, "run_times": ["rev-vdW-DF2 relaxation of a molecule in VASP, with the learned potential PET-MAD-S choosing the steps, 2 runs (27 atoms): 268 to 273 s each on 32 vCPUs (AMD EPYC).", "single points of a molecule in VASP, in rev-vdW-DF2, optB88-vdW, BEEF-vdW (27 atoms): 271 s on 32 vCPUs (AMD EPYC).", "single points of a molecule in VASP, in r²SCAN+rVV10 (27 atoms): 659 s on 32 vCPUs (AMD EPYC).", "rev-vdW-DF2 relaxation of a molecule in VASP, with the learned potential PET-MAD-S choosing the steps (2 atoms): 160 s on 8 vCPUs (AMD EPYC).", "single points of a molecule in VASP, in rev-vdW-DF2, optB88-vdW, BEEF-vdW (2 atoms): 206 s on 8 vCPUs (AMD EPYC).", "single points of a molecule in VASP, in r²SCAN+rVV10 (2 atoms): 183 s on 8 vCPUs (AMD EPYC).", "search over packings with the learned potential PET-MAD-S and D3, 3 runs (76 to 92 atoms): 412 to 778 s each on 32 vCPUs (AMD EPYC).", "rev-vdW-DF2 relaxation in VASP, with the learned potential PET-MAD-S choosing the steps, 7 runs (76 to 92 atoms): 1,056 to 2,694 s each on 32 vCPUs (AMD EPYC, Intel Xeon).", "rev-vdW-DF2 relaxation in VASP, with the learned potential PET-MAD-S choosing the steps, 12 runs (16 to 42 atoms): 438 to 3,021 s each on 16 vCPUs (AMD EPYC, Intel Xeon).", "single points in VASP, in rev-vdW-DF2, optB88-vdW, BEEF-vdW, 4 runs (76 to 92 atoms): 1,876 to 2,836 s each on 32 vCPUs (AMD EPYC).", "single points in VASP, in rev-vdW-DF2, optB88-vdW, BEEF-vdW, 6 runs (16 to 42 atoms): 1,277 to 4,123 s each on 16 vCPUs (AMD EPYC, Intel Xeon).", "single points in VASP, in r²SCAN+rVV10, 6 runs (16 to 92 atoms): 1,378 to 6,359 s each on 32 vCPUs (AMD EPYC, Intel Xeon).", "single points in VASP, in rev-vdW-DF2, with spin, 2 runs (76 to 92 atoms): 785 to 1,094 s each on 32 vCPUs (AMD EPYC, Intel Xeon).", "search over packings with the learned potential PET-MAD-S and D3 (42 atoms): 199 s on 16 vCPUs (AMD EPYC).", "single points in VASP, in rev-vdW-DF2, with spin (42 atoms): 660 s on 16 vCPUs (AMD EPYC)."]}